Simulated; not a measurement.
{"material": "P-3m1 Ta₂C(0001) on F-43m CdS(111)A", "family": "metals on semiconductors and insulators", "design": {"substrate": "CdS F-43m", "film": "Ta2C", "fit": 1}, "method": "One abrupt interface between two stoichiometric slabs in vacuum, at 0 K, with the film strained to the substrate. Indices are on the axes of each space group's standard setting. Each crystal was relaxed beforehand in r²SCAN+rVV10 in VASP. The learned potential PET-MAD ranked its faces and endings, and with D3 chose the arrangement, and but for magnetic metals and some other magnets set the film's thinning and inner displacements and each slab's far face, which DFT holds as they are. r²SCAN+rVV10 in our DFT code (PAW, 480 eV, dipole correction) relaxed up to 6 Å on each side of the interface, and the same atoms of each slab alone, for up to three pairs of endings. The values are those of the pair with the highest work of separation less the cost of its two cuts, which is the potential's less what the bare slabs gain in DFT. Band edges are those of the unstrained bulk crystals in HSE06, plus any spin–orbit shift from r²SCAN in VASP, lined up by the atoms' potentials in each slab's middle, and followed to the interface along any field there.", "check_against_measurements": {"summary": "The barriers were compared with published measurements on 249 pairs, whatever face was measured and with a pair's two barriers related by its measured gap, and were 0.45 eV off for electrons and 0.53 for holes (root mean square), with the largest misses on wide gaps. Their differences between two substrates under one metal beat predicting none, though for electrons only narrowly without the gaps of over 5 eV, but those between two metals on one substrate didn't: they were 0.44 eV off against 0.38, though 70% of those measured at 0.2 eV or more had the right sign. The works were compared with those of 62 pairs, mostly from liquid drops on ceramics or glass and then raised by 28% (the median by which the solid metals' calculated surface energies exceed their liquids' measured surface tensions), and were 0.76 J/m² too high on average, most of all on nitrides, SiC and diamond, and their differences were worse than predicting none (1.04 against 0.54 J/m²). The dipole is unchecked. Where two metals' barriers were calculated to differ by 0.65 eV or more, the measured difference was typically a third of that, so a ranking of metals is the calculation's, and may not hold in real contacts. The 25 electron barriers that were calculated at 0.6 eV or less, with 1.5 eV or more for holes, were 0.5 eV too low on average. About a fifth of the library was added after this comparison: most of its magnets, ordered alloys and semimetals, every crystal of over 24 atoms, and those with Pr, Nd or a noble gas. Eleven electron barriers with those metals, seven of them Cr's, were then 0.77 eV off, or 0.43 without Cr on BN, which was 2.2 eV too low. Three more were stopped unfinished.", "properties": {"electron barrier": {"bar": "missed, with an error in a change of substrate of 0.63 eV, against a bar of 0.40 and 1.31 for predicting no change", "least_change_taken_as_resolved": "0.65 eV"}, "hole barrier": {"bar": "missed, with an error in a change of substrate of 0.80 eV, against a bar of 0.40 and 1.71 for predicting no change", "least_change_taken_as_resolved": "0.8 eV"}}, "failed": {"a barrier's change between two metals on one substrate": "an error of 0.44 eV, against a bar of 0.40 and 0.38 for predicting no change", "work of separation": "an error in a change of 1.04 J/m², against a bar of 0.45 and 0.54 for predicting no change"}}, "known_limit": "Against measurements of liquid metals on crystals with a gap, this method's works of separation did worse than predicting no change. They are those of ideal, clean faces, and can be many times the measured ones, above all on diamond, SiC and nitrides. Our DFT code often warns that a k-mesh, which is shifted off Γ, lacks the crystal's symmetry. For 107 bulk crystals with that warning, the HSE06 gaps were within 0.1 eV of VASP's. Its effect on the slabs is untested.", "warnings": ["Nothing tests how far the two crystals would react in time, or whether this interface could be grown. Other faces, endings or oxygen contents can give very different values."], "caution": "Some of these results are doubtful; see the notes after them.", "substrate": {"formula": "CdS", "space_group": "F-43m", "lattice_lengths_A": [5.862, 5.862, 5.862], "face": "(111)A", "cells_in_the_ending": 4, "outer_planes_before_relaxing": "Cd₃, S₄ at 0.8 Å", "on_the_relaxed_bare_face": "each element's outermost atom lies at a depth of 0.0 Å for Cd and 0.1 Å for S", "hse06_gap_eV": 2.11, "r2scan_rvv10_gap_without_spin_orbit_coupling_eV": 1.5, "spin_orbit_coupling_included": true, "bare_ionisation_energy_eV": 5.9, "bare_electron_affinity_eV": 3.79}, "film": {"formula": "Ta2C", "space_group": "P-3m1", "lattice_lengths_A": [3.103, 3.103, 4.935], "face": "(0001)", "cells_in_the_ending": 1, "outer_planes_before_relaxing": "Ta, C at 1.3 Å, Ta at 2.5 Å", "on_the_relaxed_bare_face": "each element's outermost atom lies at a depth of 0.0 Å for Ta and 1.2 Å for C", "note": "The lattice lengths are the unstrained crystal's, and the bare levels the strained film's.", "bare_work_function_eV": 5.04}, "fit": "7 cells of Ta₂C(0001) on 4 of CdS(111)A, with [41-50] along [10-1], in 59.5 Å² and 119 atoms; the film is strained by +1.0% and +1.0% in the plane and −0.5% along its normal", "values": {"electron_barrier_eV": 0.16, "hole_barrier_eV": 1.95, "work_of_separation_J_per_m2": 3.16, "shortest_distance_across_A": 2.44, "interface_dipole_eV": 1.09}, "standard_errors": {"electron_barrier_eV": 0.2, "hole_barrier_eV": 0.2, "interface_dipole_eV": 0.2}, "definitions": {"electron_barrier_eV": "The substrate's conduction edge less the Fermi level.", "hole_barrier_eV": "The Fermi level less the substrate's valence edge.", "work_of_separation_J_per_m2": "The energy to part the interface into two relaxed slabs, with the film still strained.", "shortest_distance_across_A": "The shortest distance between an atom of the substrate and one of the film.", "interface_dipole_eV": "How far joining raises the film's levels against the substrate's, from where a common vacuum level puts them.", "standard_errors": "Rough allowances for tied endings, a field in a slab, charge in r²SCAN's bands or a semimetal's gap on the k-mesh. They aren't statistical, and leave out the method's own error."}, "search": ["the learned potential PET-MAD, with D3's dispersion, relaxed 32 placings of 2 pairs of endings, and has a work of separation of 3.37 J/m² for this one", "CdS(111)A is made neutral by a partly filled outer plane, and ends, before relaxing and in 4 cells of its face, in Cd₃, S₄ at 0.8 Å", "Ta₂C ends, before relaxing and in one cell of its face, in Ta, C at 1.3 Å, Ta at 2.5 Å"], "other_endings": ["in the same DFT with CdS ending in S, Cd₄ at 2.5 Å, which ranks 0.96 J/m² behind: electron barrier 1.03 eV, hole barrier 1.08 eV, dipole −0.51 eV and work of separation 2.30 J/m², with a bare ionisation energy of 6.64 eV for CdS and Ta–S nearest across (its joined cell's furthest atom, of S, moved 2.26 Å; less sure, for a rearranged joined cell and a rearranged bare slab)"], "bonding": "shortest distance across 2.44 Å (Ta–S, the film's atom first); contacts within 1.17 times their covalent radii and 0.7 Å of both atoms' shortest: Ta–S 20.2 per nm² at 2.44–2.52 Å, Ta–Cd 13.4 per nm² at 2.94–3.11 Å", "structure": {"cell_A": [[8.29, 0.0, 0.0], [-4.145, 7.179, 0.0], [0.0, 0.0, 50.4]], "symbols": "Cd S S S S Cd Cd Cd Cd S S S S Cd Cd Cd Cd S S S S Cd Cd Cd Cd S S S S Cd Cd Cd Cd S S S S Cd Cd Cd Cd S S S S Cd Cd Cd Cd S S S S Cd Cd Cd Ta C Ta Ta C Ta Ta C Ta Ta C Ta Ta C Ta Ta C Ta Ta C Ta Ta C Ta Ta C Ta Ta C Ta Ta C Ta Ta C Ta Ta C Ta Ta C Ta Ta C Ta Ta C Ta Ta C Ta Ta C Ta Ta C Ta Ta C Ta Ta C Ta", "substrate_atoms": 56, "positions_from_the_learned_potential_A": [[2.06, 1.18, 7.32], [2.07, 5.98, 8.14], [4.05, 2.34, 8.29], [-2.07, 6.07, 8.32], [0.08, 2.34, 8.31], [3.98, 7.07, 9.26], [6.21, 3.57, 8.94], [0.17, 7.08, 9.25], [2.07, 3.78, 9.25], [4.14, 7.18, 11.76], [6.22, 3.59, 11.55], [0.0, 7.18, 11.76], [2.07, 3.6, 11.75], [2.07, 1.2, 12.54], [-0.0, 4.79, 12.54], [6.22, 1.2, 12.54], [4.15, 4.79, 12.54], [2.07, 1.2, 15.08], [-0.0, 4.79, 15.08], [6.22, 1.2, 15.08], [4.15, 4.79, 15.08], [4.15, 2.39, 15.92], [2.07, 5.98, 15.92], [-0.0, 2.39, 15.92], [-2.07, 5.98, 15.92], [4.15, 2.39, 18.46], [2.07, 5.98, 18.46], [-0.0, 2.39, 18.46], [-2.07, 5.98, 18.46], [-2.07, 3.59, 19.31], [-0.0, 0.0, 19.31], [2.07, 3.59, 19.31], [4.15, 0.0, 19.31], [-2.07, 3.59, 21.85], [-0.0, 0.0, 21.85], [2.07, 3.59, 21.85], [4.15, 0.0, 21.85], [0.0, 4.79, 22.69], [2.07, 1.2, 22.69], [4.15, 4.79, 22.69], [6.22, 1.2, 22.69], [-0.04, 4.71, 25.15], [2.17, 1.3, 25.29], [4.2, 4.91, 25.22], [6.22, 1.16, 25.33], [1.98, 5.92, 26.18], [4.24, 2.54, 26.06], [-1.93, 6.06, 26.14], [0.02, 2.37, 26.02], [7.05, 0.4, 29.15], [4.66, 2.55, 29.05], [1.73, 1.48, 29.12], [-0.61, 3.62, 29.1], [-3.0, 5.59, 28.57], [-0.09, 6.45, 28.42], [2.33, 4.64, 28.55], [7.06, 0.48, 43.08], [-0.05, 1.85, 41.83], [0.54, 0.14, 40.61], [7.06, 0.48, 38.19], [-0.05, 1.84, 36.95], [0.55, 0.13, 35.71], [7.06, 0.49, 33.29], [-0.05, 1.84, 32.06], [0.53, 0.16, 30.86], [-0.05, 6.63, 43.08], [5.28, 0.82, 41.83], [1.73, 6.29, 40.61], [-0.05, 6.63, 38.19], [5.28, 0.82, 36.95], [1.73, 6.29, 35.71], [-0.06, 6.64, 33.3], [5.28, 0.82, 32.06], [1.73, 6.32, 30.9], [2.32, 4.58, 43.08], [3.51, 5.95, 41.83], [4.1, 4.24, 40.61], [2.32, 4.58, 38.19], [3.51, 5.95, 36.95], [4.1, 4.24, 35.71], [2.31, 4.57, 33.29], [3.49, 5.94, 32.07], [4.1, 4.2, 30.87], [-3.01, 5.61, 43.08], [-1.82, 6.98, 41.83], [-1.23, 5.27, 40.61], [-3.01, 5.61, 38.19], [-1.82, 6.97, 36.95], [-1.23, 5.26, 35.71], [-3.02, 5.61, 33.29], [-1.82, 6.98, 32.08], [-1.2, 5.25, 30.9], [-0.64, 3.56, 43.08], [0.54, 4.93, 41.83], [1.14, 3.22, 40.61], [-0.64, 3.55, 38.19], [0.55, 4.92, 36.95], [1.14, 3.21, 35.71], [-0.65, 3.54, 33.29], [0.54, 4.92, 32.09], [1.11, 3.19, 30.84], [1.73, 1.5, 43.08], [2.91, 2.88, 41.83], [3.5, 1.17, 40.61], [1.73, 1.5, 38.19], [2.91, 2.87, 36.95], [3.51, 1.16, 35.71], [1.74, 1.5, 33.29], [2.92, 2.86, 32.06], [3.49, 1.18, 30.81], [4.69, 2.53, 43.08], [5.87, 3.9, 41.83], [6.47, 2.19, 40.61], [4.69, 2.53, 38.19], [5.87, 3.9, 36.95], [6.47, 2.19, 35.71], [4.7, 2.52, 33.28], [5.87, 3.91, 32.06], [6.45, 2.21, 30.76]], "relaxed_positions_A": [[2.06, 1.18, 7.32], [2.07, 5.98, 8.14], [4.05, 2.34, 8.29], [-2.07, 6.07, 8.32], [0.08, 2.34, 8.31], [3.98, 7.07, 9.26], [6.21, 3.57, 8.94], [0.17, 7.08, 9.25], [2.07, 3.78, 9.25], [4.14, 7.18, 11.76], [6.22, 3.59, 11.55], [0.0, 7.18, 11.76], [2.07, 3.6, 11.75], [2.07, 1.2, 12.54], [0.0, 4.79, 12.54], [6.22, 1.2, 12.54], [4.15, 4.79, 12.54], [2.07, 1.2, 15.08], [0.0, 4.79, 15.08], [6.22, 1.2, 15.08], [4.15, 4.79, 15.08], [4.15, 2.39, 15.92], [2.07, 5.98, 15.92], [0.0, 2.39, 15.92], [-2.07, 5.98, 15.92], [4.15, 2.39, 18.46], [2.07, 5.98, 18.46], [0.0, 2.39, 18.46], [-2.07, 5.98, 18.46], [-2.07, 3.59, 19.31], [0.0, 0.0, 19.31], [2.07, 3.59, 19.31], [4.15, 0.0, 19.31], [-2.07, 3.59, 21.85], [0.0, 0.0, 21.85], [2.07, 3.59, 21.85], [4.15, 0.0, 21.85], [0.0, 4.79, 22.69], [2.07, 1.2, 22.69], [4.15, 4.79, 22.69], [6.22, 1.2, 22.69], [-0.01, 4.74, 25.14], [2.18, 1.31, 25.26], [4.24, 4.92, 25.18], [6.2, 1.15, 25.32], [2.05, 5.9, 26.21], [4.24, 2.58, 26.07], [-1.92, 6.08, 26.17], [0.02, 2.37, 25.93], [7.01, 0.42, 29.22], [4.64, 2.53, 29.13], [1.72, 1.48, 29.2], [-0.63, 3.61, 29.19], [-3.03, 5.58, 28.59], [-0.12, 6.44, 28.45], [2.38, 4.65, 28.59], [7.04, 0.48, 43.16], [-0.07, 1.85, 41.92], [0.52, 0.14, 40.69], [7.04, 0.48, 38.28], [-0.07, 1.85, 37.04], [0.52, 0.14, 35.8], [7.04, 0.49, 33.36], [-0.06, 1.84, 32.13], [0.5, 0.17, 30.91], [-0.07, 6.63, 43.16], [5.26, 0.82, 41.92], [1.7, 6.29, 40.69], [-0.07, 6.63, 38.28], [5.26, 0.82, 37.04], [1.71, 6.29, 35.8], [-0.07, 6.64, 33.38], [5.26, 0.81, 32.14], [1.72, 6.31, 30.96], [2.3, 4.58, 43.16], [3.48, 5.95, 41.92], [4.07, 4.24, 40.69], [2.3, 4.58, 38.28], [3.48, 5.95, 37.04], [4.07, 4.24, 35.8], [2.29, 4.57, 33.35], [3.47, 5.94, 32.14], [4.09, 4.2, 30.94], [-3.03, 5.61, 43.16], [-1.85, 6.98, 41.92], [-1.26, 5.27, 40.69], [-3.03, 5.61, 38.28], [-1.85, 6.97, 37.04], [-1.26, 5.26, 35.8], [-3.05, 5.62, 33.36], [-1.84, 6.97, 32.16], [-1.21, 5.24, 30.98], [-0.66, 3.56, 43.16], [0.52, 4.93, 41.92], [1.11, 3.22, 40.69], [-0.66, 3.56, 38.28], [0.52, 4.92, 37.04], [1.11, 3.21, 35.8], [-0.67, 3.55, 33.36], [0.52, 4.93, 32.18], [1.1, 3.21, 30.91], [1.71, 1.51, 43.16], [2.89, 2.88, 41.92], [3.48, 1.17, 40.69], [1.71, 1.5, 38.28], [2.89, 2.87, 37.04], [3.48, 1.16, 35.8], [1.72, 1.51, 33.37], [2.9, 2.85, 32.15], [3.46, 1.17, 30.89], [4.67, 2.53, 43.16], [5.85, 3.9, 41.92], [6.44, 2.19, 40.69], [4.67, 2.53, 38.28], [5.85, 3.9, 37.04], [6.44, 2.19, 35.8], [4.69, 2.53, 33.34], [5.85, 3.92, 32.15], [6.42, 2.21, 30.83]], "largest_force_eV_per_A": 0.057}, "notes_on_the_results": {"warnings": ["CdS's bare levels, and so the dipole, are those of its partly filled plane, and may be far from a real surface's. So may the line-up, where the crystals hardly bond.", "The Fermi level has reached r²SCAN's own conduction band, whose carriers hold it back, so the barriers are less sure. The edges are read just behind the relaxed atoms.", "The joined cell has rearranged, moving an atom of S in CdS by 2.8 Å, and another search could end elsewhere."]}, "run_times": ["structure search with the learned potential PET-MAD and D3 (119 atoms): 286 s on 16 vCPUs (AMD EPYC).", "r²SCAN+rVV10 potentials and edges of a bulk crystal in our DFT code (2 atoms): 13 s on 16 vCPUs (Intel Xeon).", "HSE06 band edges of a bulk crystal in our DFT code (2 atoms): 7 s on 16 vCPUs (Intel Xeon).", "r²SCAN+rVV10 relaxation of a slab in our DFT code, 5 runs (56 to 119 atoms): 22 to 392 s each on 16 vCPUs (AMD EPYC, Intel Xeon).", "r²SCAN+rVV10 single point of a slab in our DFT code, 2 runs (119 atoms): 272 to 623 s each on 60 vCPUs (AMD EPYC, Intel Xeon).", "r²SCAN+rVV10 single point of a slab in our DFT code, 3 runs (56 to 63 atoms): 85 to 286 s each on 16 vCPUs (AMD EPYC, Intel Xeon)."]}